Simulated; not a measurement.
{"formula": "VMoN2", "space_group": "P6_3/mmc", "property": "orbital make-up of the electronic states", "method": {"name": "r²SCAN, with Löwdin's projections of the states", "program": "our DFT code", "known_error": "In our tests on 61 crystals, our DFT code and VASP agreed within 0.05 eV on a centre and 1 point on a share nine times in ten, but another choice of orbitals often changes a share by 10 to 60% of itself, and typically moves a centre by 0.1 eV, or by 0.3 for an early metal's d and 0.7 for a metal's p."}, "notes": ["Our DFT code projects the states on free atoms' orbitals, made orthogonal by Löwdin's method, and our own script averages over energy, so counts and shares are approximate.", "A shell's centre is the mean energy of the middle 80% of its filled states, over all its element's atoms, and its marks are the means around their 10% and 90% points. Its count includes its share of the bonds, so a formally empty shell has one too.", "What a shell has below the lowest energy that is counted, as in the 2s bands of N, O and F, is left out, so its count can be short.", "Energies are from the Fermi level, and states are counted down to −12 eV. A shell may have gaps between its marks, so its centre is a mean and needn't be a level. Weight in a distant band can pull a mark far out, and the centre too.", "Densities of states are of both spins, and are converged to about 5%, except beside narrow peaks and in dips. Those at the Fermi level are averaged over about 0.1 eV, so beside a steep edge they take in its tail.", "The rest of the states lies in shells that aren't named, such as most elements' outer s, or in no orbital, as between the atoms. Most metals' empty p shells aren't projected on, so their neighbours' counts and shares take in part of that weight.", "The remaining notes are on the crystal's structure and ground state.", "r²SCAN can give a metal moments that are too large, or that the real one lacks, and can choose the wrong order."], "caution": "The crystal's structure or ground state is in some doubt; see the notes after the results.", "values": {"filled_shells": {"V 3d": {"electrons_per_atom": 3.6, "centre_eV": -2.79, "lower_mark_eV": -6.9, "upper_mark_eV": -0.5}, "Mo 4d": {"electrons_per_atom": 4.4, "centre_eV": -4.86, "lower_mark_eV": -8.1, "upper_mark_eV": -1.5}, "N 2p": {"electrons_per_atom": 4.1, "centre_eV": -6.01, "lower_mark_eV": -8.2, "upper_mark_eV": -3.9}}, "states_at_the_fermi_level_per_eV_per_atom": 0.36, "mean_states_per_eV_per_atom_in_ranges_from_the_fermi_level": {"−1.5 to 0 eV": 0.38, "−0.3 to 0 eV": 0.32, "0 to 0.3 eV": 0.39, "0 to 1.5 eV": 0.55}, "shares_at_the_fermi_level_percent": {"V 3d": 54, "Mo 4d": 28, "N 2p": 14, "the rest": 3}, "states_at_the_fermi_level_per_eV_per_atom_of_its_element": {"V 3d": 0.78, "Mo 4d": 0.4, "N 2p": 0.1}}, "structure": {"cell": {"a": 2.845, "c": 10.847}, "sites": [["V", "2a", 0, 0, 0], ["Mo", "2b", 0, 0, 0.25], ["N", "4f", "1/3", "2/3", 0.1238]], "relaxed_in": "r²SCAN", "starting_structure": "a guess, made by putting other elements into another crystal's structure, and relaxing or resizing it with learned potentials"}, "ground_state": {"method": "r²SCAN", "program": "our DFT code", "energy_above_hull_meV_per_atom": 38, "magnetic_order": "antiferromagnetic"}, "notes_on_the_results": {"notes": ["Within 1.5 eV of the Fermi level the density of states, per eV and atom and averaged over about 0.1 eV, is highest (0.81) at the upper end of that range. Within 1.5 eV of the Fermi level it is lowest (0.24) at −0.80 eV.", "The remaining notes are on the crystal's structure and ground state.", "In its magnetic order, a distortion shifts atoms by up to 0.01 Å, which is averaged out in the structure that is given."]}, "run_times": {"this_property": ["Our DFT code, r²SCAN single point with density of states (16 atoms, 336 k-points, 1,794-point k-mesh for the density of states, spin-polarised): 48 s on 16 vCPUs (AMD EPYC)."]}}